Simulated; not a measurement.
{"subject": "Segregation of S to the Σ13 (431)[-111] symmetric tilt boundary of Mo (bcc)", "series": ["Guests at the Σ13 (431)[-111] symmetric tilt boundary of Mo (bcc), in which the guest changes", "S at the grain boundaries of Mo (bcc), in which the boundary changes", "S at the Σ13 (431)[-111] symmetric tilt boundary of bcc metals, in which the host changes"], "method": "Plane-wave PAW r²SCAN, at a cutoff of 450 eV, with no spin–orbit coupling, zero-point energy or entropy. The periodic cell has 160 sites and one guest for every 1.01 nm² of the boundary, 10.3 Å from its images. Its size is fixed, and its second boundary, whose atoms are held, is 12.6 Å away. The learned potential PET-MAD proposed forms at the boundary from 60 starts. r²SCAN relaxed 7 of those forms, mostly the likeliest to be lowest. The perfect crystal, in a cell of 128 sites, was searched likewise. The starts had the guest both on sites and in holes, and an atom that it replaces goes to the perfect crystal. A guest beside a vacancy wasn't tried, and a large one may lie lower there. Relaxations ran to 0.015 eV/Å, looser than the program's default, on 4 k-points with a Gaussian smearing of 0.25 eV. Each energy is a single point on 24 k-points, at a smearing of 0.15 eV, with a search for lower electronic states, extrapolated to no smearing. In those the program solves a few k-points and interpolates to the rest, which isn't its default, and the search's trials take a coarser mesh. The other cells' meshes are about as dense. The other methods are such single points on r²SCAN's lowest structures, scaled to their own volume of Mo: PBEsol (300 eV, lengths × 0.9932) and RPBE (300 eV, lengths × 1.008). Neighbours are an element's atoms up to 1.25 times as far as its nearest. A segregation energy is a form's energy less that of the guest's lowest form in the perfect crystal, so a negative one means that the boundary binds it. Whether the guest would dissolve or precipitate isn't tested.", "known_errors": "In our tests on 14 cases in metals, twice the area moved the lowest segregation energy by 0.04 eV on average (6% of the mean size, and at most 0.20 eV), and the change in the work of separation by 0.05 eV on average (5% of the mean size, and at most 0.39 eV). Harder searches on other potentials found a form over 0.05 eV lower, in the bulk or at the boundary, in none of 40 random cases, and on the faces in 1 of 40.", "lab_check": "This sort missed its lab check, of segregation energies in metals. Differences between guests' enthalpies in one metal were off by 0.43 eV, or 139% of their measured size. The median of three of our higher-energy boundaries stood for a polycrystal. Ours is the lowest site's energy at 0 K, while a measurement is made hot, and averages over many sites.", "clean_boundary": {"method": "r²SCAN", "crystal": "bcc", "sigma": 13, "disorientation_deg": 27.8, "energy_J_m2": 1.931, "excess_volume_A": 0.25, "work_of_separation_J_m2": 4.53, "roomiest_hole_radius_A": 2.06, "roomiest_hole_radius_in_the_bulk_A": 1.76, "repeat_in_coincidence_cells": 1, "found_by": "A search of 2,399 trials on interatomic potentials, ranked by the learned PET-MAD, varied the grains' slide, the boundary's number of atoms and its repeat, at the crystal's composition. r²SCAN relaxed the lowest candidates, and this is the lowest of those that ended soundly, or the simplest that ties with it."}, "in_the_perfect_crystal": [{"form": "in place of Mo", "r²SCAN": {"site_without_the_guest": {"neighbours": "14 Mo at a mean 2.91 Å", "Voronoi_volume_A3": 15.6}, "guest_to_neighbours_A": {"Mo": [2.56, 2.56, 2.59, 2.6, 2.84, 2.85, 2.88, 2.89, 2.96, 3.16, 3.19]}, "guest_Voronoi_volume_A3": 15.5, "largest_move_of_the_host_A": 0.04, "guest_Bader_charge_e": -1.05}}], "at_the_boundary": [{"form": "interstitial, 0.6 Å from the plane", "such_places_per_nm2": 7.9, "r²SCAN": {"nearest_site_of_the_clean_cell_A": 2.01, "guest_to_neighbours_A": {"Mo": [2.31, 2.33, 2.34, 2.35, 2.44, 2.46, 2.59]}, "guest_Voronoi_volume_A3": 13.0, "largest_move_of_the_host_A": 0.36, "guest_Bader_charge_e": -1.24, "segregation_energy_eV": -2.1}}, {"form": "in place of Mo, 0.6 Å from the plane (the tightest site)", "such_places_per_nm2": 7.9, "r²SCAN": {"site_without_the_guest": {"neighbours": "10 Mo at a mean 2.78 Å", "Voronoi_volume_A3": 15.5}, "guest_to_neighbours_A": {"Mo": [2.37, 2.41, 2.46, 2.47, 2.68, 2.74, 2.83]}, "guest_Voronoi_volume_A3": 14.5, "largest_move_of_the_host_A": 0.23, "guest_Bader_charge_e": -1.18, "segregation_energy_eV": -1.94}}, {"form": "in place of Mo, 1.7 Å from the plane", "such_places_per_nm2": 7.9, "r²SCAN": {"site_without_the_guest": {"neighbours": "9 Mo at a mean 2.78 Å", "Voronoi_volume_A3": 16.4}, "guest_off_that_site_A": 0.37, "guest_to_neighbours_A": {"Mo": [2.41, 2.45, 2.45, 2.51, 2.53, 2.91, 2.93]}, "guest_Voronoi_volume_A3": 15.2, "largest_move_of_the_host_A": 0.38, "guest_Bader_charge_e": -1.14, "segregation_energy_eV": -1.67}}, {"form": "interstitial, 1.5 Å from the plane", "such_places_per_nm2": 7.9, "r²SCAN": {"nearest_site_of_the_clean_cell_A": 1.34, "guest_to_neighbours_A": {"Mo": [2.26, 2.27, 2.27, 2.46, 2.62, 2.68]}, "guest_Voronoi_volume_A3": 13.6, "largest_move_of_the_host_A": 1.01, "guest_Bader_charge_e": -1.15, "segregation_energy_eV": -1.34}}, {"form": "interstitial, 1.7 Å from the plane", "such_places_per_nm2": 7.9, "r²SCAN": {"nearest_site_of_the_clean_cell_A": 1.15, "guest_to_neighbours_A": {"Mo": [2.36, 2.36, 2.38, 2.45, 2.52, 2.91, 2.94]}, "guest_Voronoi_volume_A3": 14.6, "largest_move_of_the_host_A": 1.37, "guest_Bader_charge_e": -1.12, "segregation_energy_eV": -1.04}}, {"form": "in place of Mo, on the plane (the roomiest site)", "such_places_per_nm2": 7.9, "r²SCAN": {"site_without_the_guest": {"neighbours": "12 Mo at a mean 2.95 Å", "Voronoi_volume_A3": 17.7}, "guest_off_that_site_A": 1.09, "guest_to_neighbours_A": {"Mo": [2.48, 2.52, 2.6, 2.62, 2.64, 2.8, 2.84, 3.07, 3.09]}, "guest_Voronoi_volume_A3": 17.2, "largest_move_of_the_host_A": 0.19, "guest_Bader_charge_e": -1.04, "segregation_energy_eV": -0.85}}], "lowest_form": {"segregation_energy_eV": {"r²SCAN": -2.1, "PBEsol": -1.81, "RPBE": -1.83}, "agreement": "The methods agree on the sign. In r²SCAN, PBEsol and RPBE the boundary binds the guest. They span 0.29 eV, or 14% of the largest."}, "cohesion": {"method": "The cell is parted at the weakest cut that was found for the clean boundary (others may be as weak) by 13 Å of vacuum, with a dipole correction, and relaxed. The change in the work of separation is the guest's energy on the faces less that in its lowest form at the boundary (Rice and Wang's measure), so a positive one strengthens it and a negative one embrittles it. This is ideal brittle parting, with no plasticity, and it matters only as far as the guest gathers there. r²SCAN relaxed 4 of the potential's forms on the faces.", "lab_check": "This sort passed its lab check, of the sign of a guest's effect on cohesion in metals. Most of those measurements are loose, and the size of the change is unchecked.", "with_the_guest_in_its_lowest_form_on_or_just_under_either_face": {"form": "added, 0.9 Å beyond the outermost plane of a face", "r²SCAN": {"guest_to_neighbours_A": {"Mo": [2.37, 2.39, 2.75, 2.83]}, "largest_move_of_the_host_A": 0.12, "guest_Bader_charge_e": -0.92, "change_in_work_function_eV": 0.05, "segregation_energy_eV": -4.7}, "change_in_work_of_separation_eV_per_guest": {"r²SCAN": -2.6, "PBEsol": -2.29, "RPBE": -2.53}, "at_this_coverage": {"r²SCAN": {"J_m2": -0.41, "percent_of_the_clean_work": -9.1}}, "agreement": "The methods agree on the sign. In r²SCAN, PBEsol and RPBE it lowers the work of separation of the boundary. They span 0.31 eV, or 12% of the largest."}, "with_the_guest_left_where_that_cut_finds_it": {"form": "added, 1.6 Å beyond the outermost plane of a face", "r²SCAN": {"guest_to_neighbours_A": {"Mo": [2.43, 2.43, 2.46]}, "largest_move_of_the_host_A": 0.13, "guest_Bader_charge_e": -0.92, "change_in_work_function_eV": 0.25, "segregation_energy_eV": -4.56}, "change_in_work_of_separation_eV_per_guest": {"r²SCAN": -2.46, "PBEsol": -2.15, "RPBE": -2.43}, "at_this_coverage": {"r²SCAN": {"J_m2": -0.39, "percent_of_the_clean_work": -8.6}}, "agreement": "The methods agree on the sign. In r²SCAN, PBEsol and RPBE it lowers the work of this parting, which isn't the easiest. They span 0.31 eV, or 13% of the largest."}}, "structure": {"about": "The lowest form at the boundary, relaxed in r²SCAN, in Å, from the guest outwards. The boundary is normal to z.", "cell": [[10.915, 0.0, 0.0], [-4.548, 9.276, 0.0], [0.0, 0.0, 25.211]], "atoms": "S 0.00 0.00 0.00; Mo -0.12 1.89 1.32; Mo -1.52 -0.52 -1.68; Mo 1.04 -0.76 1.96; Mo 1.44 -0.52 -1.79; Mo 0.13 -2.44 0.02; Mo 0.55 2.07 -1.21; Mo -1.78 -0.68 1.74; Mo -2.19 2.13 -1.18; Mo 2.65 1.73 1.21; Mo -2.88 1.74 1.18; Mo -2.63 -2.47 0.04; Mo 2.89 -2.42 0.04; Mo -0.48 1.28 -3.58; Mo -0.59 -3.08 -2.31; Mo -0.92 1.05 3.66; Mo 3.28 2.11 -1.18; Mo -0.87 -3.27 2.37; Mo 3.68 -0.72 1.78; Mo 1.83 1.08 3.65; Mo 0.40 -1.21 -4.11; Mo 4.05 -0.42 -1.54; Mo 2.16 -3.08 -2.30; Mo 2.27 1.30 -3.57; Mo -0.91 4.33 0.29; Mo 1.86 -3.28 2.37; Mo -4.16 -0.42 -1.54; Mo 0.01 -1.46 4.23; Mo 1.81 4.30 0.28; Mo 0.91 3.61 2.95; Mo -2.35 -1.21 -4.11; Mo -4.51 -0.72 1.76; Mo -3.20 1.29 -3.56; Mo -1.37 3.80 -2.89; Mo 1.34 3.82 -2.89; Mo -1.86 3.59 2.93; Mo -3.32 -3.06 -2.30; Mo -2.72 -1.45 4.20; Mo -3.64 1.05 3.61; Mo 2.77 -1.47 4.26; Mo 3.16 -1.20 -4.11; Mo -3.59 -3.26 2.37; Mo -4.90 2.13 -1.19; Mo -3.64 4.33 0.28; Mo 3.62 3.56 2.88; Mo 4.56 1.04 3.62; Mo -5.57 1.69 1.17; Mo 5.60 -2.43 0.04; Mo 4.59 -3.26 2.38; Mo -0.01 2.83 5.43; Mo 1.33 -3.69 -4.75; Mo 1.35 0.59 -5.98; Mo 0.93 0.31 6.09; Mo -1.38 0.60 -5.99; Mo 4.87 -3.05 -2.29; Mo -1.40 -3.70 -4.76; Mo 0.42 3.10 -5.37; Mo 0.92 -3.96 4.82; Mo -4.10 3.81 -2.90; Mo -1.81 0.30 6.09; Mo -4.58 3.56 2.90; Mo -1.80 -3.96 4.82; Mo -2.31 3.10 -5.37; Mo 2.73 2.83 5.43; Mo -2.75 2.83 5.42; Mo -0.49 -1.90 -6.58; Mo 3.15 3.10 -5.37; Mo -5.92 1.28 -3.54; Mo 5.48 -1.46 4.22; Mo -0.93 -2.19 6.67; Mo 3.66 0.31 6.09; Mo 2.24 -1.89 -6.57; Mo 5.86 -1.18 -4.06; Mo 3.66 -3.96 4.82; Mo 1.80 -2.18 6.68; Mo 4.06 -3.69 -4.75; Mo 4.08 0.60 -5.98; Mo -4.11 0.60 -5.98; Mo -3.23 -1.89 -6.57; Mo -4.53 0.31 6.08; Mo -6.36 4.31 0.29; Mo -3.65 -2.18 6.67; Mo -5.04 3.10 -5.37; Mo -5.47 2.83 5.41; Mo -0.50 2.40 -7.82; Mo -0.91 2.08 7.89; Mo -6.85 3.82 -2.90; Mo 1.82 2.08 7.89; Mo 4.54 -2.18 6.68; Mo 0.43 -0.10 -8.43; Mo 4.97 -1.89 -6.58; Mo 0.44 -4.40 -7.23; Mo 2.23 2.40 -7.82; Mo 0.02 -0.43 8.59; Mo 0.91 4.59 7.27; Mo -2.30 -0.10 -8.43; Mo -2.29 -4.40 -7.23; Mo -1.83 4.59 7.27; Mo -3.23 2.40 -7.82; Mo -3.64 2.08 7.88; Mo 6.39 -3.95 4.82; Mo 3.16 -0.10 -8.43; Mo -2.71 -0.43 8.58; Mo 2.75 -0.43 8.59; Mo 3.17 -4.40 -7.23; Mo 6.78 -3.69 -4.75; Mo -1.38 -2.60 -9.03; Mo 1.35 -2.60 -9.04; Mo 0.87 -2.89 9.10; Mo -1.85 -2.89 9.10; Mo -4.55 4.59 7.27; Mo -5.03 -0.10 -8.43; Mo -5.96 2.40 -7.82; Mo 5.48 -0.43 8.58; Mo 3.60 -2.89 9.10; Mo 4.07 -2.60 -9.03; Mo -4.11 -2.60 -9.04; Mo 5.90 -4.40 -7.23; Mo -6.37 2.08 7.89; Mo -0.03 3.83 9.71; Mo 1.00 1.42 10.32; Mo 1.32 1.72 -10.25; Mo -1.41 1.72 -10.25; Mo -1.73 1.42 10.32; Mo 0.45 4.18 -9.74; Mo 2.70 3.83 9.71; Mo -2.76 3.83 9.71; Mo -2.27 4.18 -9.74; Mo -0.49 -0.82 -10.86; Mo 3.73 1.42 10.32; Mo 3.18 4.18 -9.74; Mo 2.24 -0.82 -10.86; Mo 4.04 1.72 -10.25; Mo -4.14 1.72 -10.25; Mo -0.91 -1.21 11.13; Mo -7.28 4.59 7.27; Mo -4.46 1.42 10.32; Mo 1.81 -1.21 11.13; Mo -3.22 -0.82 -10.86; Mo 6.33 -2.89 9.10; Mo -5.00 4.18 -9.74; Mo -3.64 -1.21 11.13; Mo -5.49 3.83 9.71; Mo 0.54 -3.22 -11.47; Mo 4.97 -0.82 -10.86; Mo -0.15 -3.76 11.41; Mo 4.54 -1.21 11.13; Mo -2.19 -3.22 -11.47; Mo 2.58 -3.76 11.41; Mo 3.27 -3.22 -11.47; Mo -2.88 -3.76 11.41; Mo 0.31 0.88 -12.56; Mo -0.46 3.42 -12.28; Mo -2.42 0.88 -12.56; Mo 2.27 3.42 -12.28; Mo 3.04 0.88 -12.56; Mo 5.31 -3.76 11.41; Mo -3.19 3.42 -12.28; Mo 6.00 -3.22 -11.47; Mo -5.15 0.88 -12.56; Mo -5.92 3.42 -12.28"}, "run_times": ["relaxations with the learned potential PET-MAD, which propose the guest's sites, 3 runs (128 to 160 atoms): 98 to 230 s each on 16 vCPUs (AMD EPYC).", "r²SCAN relaxation, 17 runs (128 to 161 atoms): 177 to 2,667 s each on 8 vCPUs (AMD EPYC, Intel Xeon).", "r²SCAN single point, with a search for lower electronic states, in the DFT code, 8 runs (128 to 161 atoms): 340 to 2,118 s each on 16 vCPUs (AMD EPYC, Intel Xeon).", "r²SCAN single point, with a search for lower electronic states, in the DFT code, 2 runs (128 to 160 atoms): 34 to 69 s each on one H200.", "PBEsol stresses of the perfect crystal, for its lattice, in the DFT code (1 atoms): 5 s on 16 vCPUs (AMD EPYC).", "PBEsol single point, with a search for lower electronic states, in the DFT code, 3 runs (128 to 160 atoms): 20 to 32 s each on one H200.", "PBEsol single point, with a search for lower electronic states, in the DFT code, 4 runs (128 to 161 atoms): 144 to 1,454 s each on 16 vCPUs (AMD EPYC, Intel Xeon).", "RPBE stresses of the perfect crystal, for its lattice, in the DFT code (1 atoms): 4 s on 16 vCPUs (AMD EPYC).", "RPBE single point, with a search for lower electronic states, in the DFT code, 3 runs (128 to 160 atoms): 16 to 28 s each on one H200.", "RPBE single point, with a search for lower electronic states, in the DFT code, 4 runs (128 to 161 atoms): 100 to 1,668 s each on 16 vCPUs (AMD EPYC, Intel Xeon).", "r²SCAN relaxation, 6 runs (160 to 161 atoms): 313 to 1,043 s each on 16 vCPUs (AMD EPYC, AMD EPYC 9R45, Intel Xeon).", "r²SCAN single point, with a search for lower electronic states, in the DFT code, 2 runs (161 atoms): 80 to 84 s each on one H100."]}